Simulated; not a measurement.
{"material": "R3m GeTe(11-20) on F-43m BN(100)", "family": "junctions of semiconductors and insulators", "design": {"substrate": "BN F-43m", "film": "GeTe", "fit": 1}, "method": "One abrupt interface between two stoichiometric slabs in vacuum, at 0 K, with the film strained to the substrate. Indices are on the axes of each space group's standard setting. Each crystal was relaxed beforehand in r²SCAN+rVV10 in VASP. The learned potential PET-MAD ranked its faces and endings, and with D3 chose the arrangement, and but for magnetic metals and some other magnets set the film's thinning and inner displacements and each slab's far face, which DFT holds as they are. r²SCAN+rVV10 in our DFT code (PAW, 480 eV, dipole correction) relaxed up to 6 Å on each side of the interface, and the same atoms of each slab alone, for up to three pairs of endings. The values are those of the pair whose joined cell has the lowest energy in that DFT, once their unlike far faces are allowed for. The joined cells have the same atoms, and what one far face costs more than another is taken from single points of the same method, on slabs as wide as one repeat of the ending, which have those far faces, as the potential relaxed them, under the same top. Band edges are those of the unstrained bulk crystals in HSE06, plus any spin–orbit shift, lined up by the atoms' potentials in each slab's middle, and followed to the interface along any field there. The spin–orbit shifts of GeTe are HSE06's own, on that build. They're how far the whole zone's edges move, against the mean potential, when the coupling is turned on.", "check_against_measurements": {"summary": "The valence offsets were compared with published measurements on 103 pairs, whatever face was measured, and the conduction offsets on 40, many of them derived from measured gaps. They were 0.91 and 0.93 eV off (root mean square). Half of the valence offsets were within 0.38 eV, but 19 missed by over 1 eV, and the worst by 3.9 eV. Sorted afterwards, those with a face that is said to be made neutral by a partly filled plane, or with a warning of a field, did no better than predicting no change, and those with a gap of over 6 eV were about 1.2 eV off. The work and the dipole are unchecked. About a fifth of the library was added after this comparison: most of its magnets, ordered alloys and semimetals, every crystal of over 24 atoms, and those with Pr, Nd or a noble gas.", "properties": {"valence offset": {"bar": "missed, with a mean error in a change of 0.92 eV, against a bar of 0.35 and 1.76 for predicting no change", "least_change_taken_as_resolved": "0.95 eV"}, "conduction offset": {"bar": "missed, with a mean error in a change of 0.70 eV, against a bar of 0.35 and 1.42 for predicting no change", "least_change_taken_as_resolved": "0.95 eV"}}}, "known_limit": "Our DFT code often warns that a k-mesh, which is shifted off Γ, lacks the crystal's symmetry. For 107 bulk crystals with that warning, the HSE06 gaps were within 0.1 eV of VASP's. Its effect on the slabs is untested.", "warnings": ["Nothing tests how far the two crystals would react in time, or whether this interface could be grown. Other faces, endings or oxygen contents can give very different values."], "caution": "Some of these results are doubtful; see the notes after them.", "substrate": {"formula": "BN", "space_group": "F-43m", "lattice_lengths_A": [3.611, 3.611, 3.611], "face": "(100)", "cells_in_the_ending": 2, "outer_planes_before_relaxing": "B, N₂ at 0.9 Å, B₂ at 1.8 Å, N₂ at 2.7 Å", "on_the_relaxed_bare_face": "each element's outermost atom lies at a depth of 0.0 Å for B and 0.4 Å for N", "hse06_gap_eV": 5.79, "r2scan_rvv10_gap_without_spin_orbit_coupling_eV": 4.96, "spin_orbit_coupling_included": false, "bare_ionisation_energy_eV": null, "bare_electron_affinity_eV": null}, "film": {"formula": "GeTe", "space_group": "R3m", "lattice_lengths_A": [4.177, 4.177, 10.751], "face": "(11-20)", "cells_in_the_ending": 1, "outer_planes_before_relaxing": "GeTe, GeTe at 2.1 Å", "on_the_relaxed_bare_face": "each element's outermost atom lies at a depth of 0.0 Å for Te and 0.2 Å for Ge", "note": "The lattice lengths are the unstrained crystal's, and the bare levels the strained film's.", "hse06_gap_eV": 0.6, "r2scan_rvv10_gap_without_spin_orbit_coupling_eV": 0.55, "spin_orbit_coupling_included": true, "bare_ionisation_energy_eV": 4.66, "bare_electron_affinity_eV": 4.06}, "fit": "3 cells of GeTe(11-20) on 12 of BN(100), in 78.2 Å² and 258 atoms; the film is strained by +0.8% and −0.2% in the plane and −0.3% along its normal", "values": {"valence_offset_eV": null, "conduction_offset_eV": null, "work_of_separation_J_per_m2": null, "shortest_distance_across_A": 1.96, "interface_dipole_eV": null, "alignment": null}, "standard_errors": {}, "definitions": {"valence_offset_eV": "The film's valence edge less the substrate's.", "conduction_offset_eV": "The film's conduction edge less the substrate's.", "work_of_separation_J_per_m2": "The energy to part the interface into two relaxed slabs, with the film still strained.", "shortest_distance_across_A": "The shortest distance between an atom of the substrate and one of the film.", "interface_dipole_eV": "How far joining raises the film's levels against the substrate's, from where a common vacuum level puts them."}, "search": ["BN(100) is made neutral by a partly filled outer plane, and ends, before relaxing and in 2 cells of its face, in B, N₂ at 0.9 Å, B₂ at 1.8 Å, N₂ at 2.7 Å", "GeTe ends, before relaxing and in one cell of its face, in GeTe, GeTe at 2.1 Å"], "other_endings": null, "bonding": "shortest distance across 1.96 Å (Ge–N, the film's atom first); contacts within 1.17 times their covalent radii and 0.7 Å of both atoms' shortest: Ge–N 5.1 per nm² at 1.96–1.98 Å, Ge–B 3.8 per nm² at 2.18–2.33 Å, Te–B 5.1 per nm² at 2.24–2.57 Å", "structure": {"cell_A": [[5.106, 5.106, 0.0], [-7.659, 7.659, 0.0], [0.0, 0.0, 50.4]], "symbols": "B N N B B N N B B N N B B N N B B N N B B N N B B N N B B N N B B N N B B N N B B N N B B N N B B N N B B N N B B N N B B N N B B N N B B N N B B N N B B N N B B N N B B N N B B N N B B N N B B N N B B N N B B N N B B N N B B N N B B N N B B N N B B N N B B N N B B N N B B N N B B N N B B N N B B N N B B N N B B N N B B N N B B N N B B N N B B N N B B N N B B N N B B N N B B N N B Ge Te Ge Te Ge Te Ge Te Ge Te Ge Te Ge Te Ge Te Ge Te Ge Te Ge Te Ge Te Ge Te Ge Te Ge Te Ge Te Ge Te Ge Te Ge Te Ge Te Ge Te Ge Te Ge Te Ge Te Ge Te Ge Te Ge Te Ge Te Ge Te Ge Te Ge Te Ge Te Ge Te", "substrate_atoms": 192, "positions_from_the_learned_potential_A": [[5.1, 5.11, 6.93], [-0.0, 3.84, 7.31], [-0.0, 1.27, 7.31], [-1.28, 3.83, 8.22], [-1.28, 1.28, 8.22], [-1.26, 2.55, 9.13], [1.26, 2.55, 9.12], [-7.66, 7.66, 10.03], [0.0, 2.55, 10.03], [0.0, 3.83, 10.92], [0.0, 1.28, 10.92], [-1.28, 3.83, 11.82], [-1.28, 1.28, 11.82], [-1.28, 2.55, 12.73], [1.28, 2.55, 12.73], [0.0, 0.0, 13.63], [0.0, 2.55, 13.63], [0.0, 3.83, 14.53], [0.0, 1.28, 14.53], [1.28, 1.28, 15.43], [-1.28, 1.28, 15.43], [-1.28, 2.55, 16.34], [1.28, 2.55, 16.34], [-7.65, 7.66, 17.24], [0.0, 2.56, 17.24], [0.0, 3.85, 18.12], [0.01, 1.26, 18.14], [1.31, 1.34, 19.05], [-1.29, 1.33, 19.02], [-1.24, 2.56, 19.87], [1.25, 2.58, 19.88], [0.0, 2.6, 20.63], [2.55, 7.66, 6.93], [-2.55, 6.39, 7.31], [-2.55, 3.82, 7.31], [-3.83, 6.38, 8.22], [-3.83, 3.83, 8.22], [-3.82, 5.11, 9.13], [-1.29, 5.11, 9.12], [-2.55, 2.55, 10.03], [-2.55, 5.11, 10.03], [-2.55, 6.38, 10.92], [-2.55, 3.83, 10.92], [-3.83, 6.38, 11.82], [-3.83, 3.83, 11.82], [-3.83, 5.11, 12.73], [-1.28, 5.11, 12.73], [-2.55, 2.55, 13.63], [-2.55, 5.11, 13.63], [-2.55, 6.38, 14.53], [-2.55, 3.83, 14.53], [-1.28, 3.83, 15.43], [-3.83, 3.83, 15.43], [-3.83, 5.11, 16.34], [-1.28, 5.11, 16.34], [2.55, 7.66, 17.23], [-2.55, 5.1, 17.23], [-2.54, 6.37, 18.11], [-2.56, 3.82, 18.12], [-1.3, 3.8, 19.03], [1.26, 8.93, 19.06], [-3.79, 5.12, 19.88], [-1.34, 5.1, 19.98], [-2.64, 4.99, 20.62], [-0.0, 10.21, 6.93], [-5.11, 8.95, 7.31], [-5.11, 6.38, 7.31], [1.28, 1.28, 8.22], [-6.38, 6.38, 8.22], [-6.37, 7.66, 9.13], [-3.84, 7.66, 9.12], [-5.11, 5.11, 10.03], [-5.11, 7.66, 10.03], [-5.11, 8.94, 10.92], [-5.11, 6.38, 10.92], [1.28, 1.28, 11.82], [-6.38, 6.38, 11.82], [-6.38, 7.66, 12.73], [-3.83, 7.66, 12.73], [-5.11, 5.11, 13.63], [-5.11, 7.66, 13.63], [-5.11, 8.94, 14.53], [-5.11, 6.38, 14.53], [-3.83, 6.38, 15.43], [-6.38, 6.38, 15.43], [-6.38, 7.66, 16.34], [-3.83, 7.66, 16.34], [-0.01, 10.21, 17.24], [-5.12, 7.65, 17.24], [-5.11, 8.94, 18.12], [-5.12, 6.37, 18.15], [-3.82, 6.36, 19.02], [-1.26, 11.44, 19.13], [-6.27, 7.65, 20.1], [-3.86, 7.65, 19.79], [-4.93, 7.78, 20.65], [2.55, 2.55, 6.93], [2.55, 6.39, 7.31], [2.55, 3.82, 7.31], [1.28, 6.38, 8.22], [1.28, 3.83, 8.22], [1.29, 5.11, 9.13], [3.82, 5.11, 9.12], [-5.11, 10.21, 10.03], [2.55, 5.11, 10.03], [2.55, 6.38, 10.92], [2.55, 3.83, 10.92], [1.28, 6.38, 11.82], [1.28, 3.83, 11.82], [1.28, 5.11, 12.73], [3.83, 5.11, 12.73], [2.55, 2.55, 13.63], [2.55, 5.11, 13.63], [2.55, 6.38, 14.53], [2.55, 3.83, 14.53], [3.83, 3.83, 15.43], [1.28, 3.83, 15.43], [1.28, 5.11, 16.34], [3.83, 5.11, 16.34], [2.55, 2.56, 17.22], [2.55, 5.11, 17.24], [2.54, 6.4, 18.13], [2.57, 3.84, 18.13], [-3.81, 11.47, 19.03], [1.3, 3.8, 19.03], [1.34, 5.11, 19.96], [3.81, 5.15, 19.92], [2.59, 5.08, 20.65], [-0.0, 5.11, 6.93], [-0.0, 8.95, 7.31], [-0.0, 6.38, 7.31], [-1.28, 8.94, 8.22], [-1.28, 6.38, 8.22], [-1.26, 7.66, 9.13], [1.26, 7.66, 9.12], [0.0, 5.11, 10.03], [0.0, 7.66, 10.03], [0.0, 8.94, 10.92], [0.0, 6.38, 10.92], [-1.28, 8.94, 11.82], [-1.28, 6.38, 11.82], [-1.28, 7.66, 12.73], [1.28, 7.66, 12.73], [0.0, 5.11, 13.63], [0.0, 7.66, 13.63], [0.0, 8.94, 14.53], [0.0, 6.38, 14.53], [1.28, 6.38, 15.43], [-1.28, 6.38, 15.43], [-1.28, 7.66, 16.34], [1.28, 7.66, 16.34], [-0.0, 5.11, 17.24], [-0.0, 7.66, 17.25], [-0.01, 8.95, 18.13], [0.0, 6.36, 18.14], [1.27, 6.42, 19.06], [-1.29, 6.39, 19.06], [-1.25, 7.64, 19.89], [1.2, 7.67, 19.92], [-0.05, 7.73, 20.6], [-2.56, 7.66, 6.93], [-2.55, 11.5, 7.31], [-2.55, 8.93, 7.31], [3.83, 3.83, 8.22], [-3.83, 8.94, 8.22], [-3.82, 10.21, 9.13], [-1.29, 10.21, 9.12], [-2.55, 7.66, 10.03], [-2.55, 10.21, 10.03], [-2.55, 11.49, 10.92], [-2.55, 8.94, 10.92], [3.83, 3.83, 11.82], [-3.83, 8.94, 11.82], [-3.83, 10.21, 12.73], [-1.28, 10.21, 12.73], [-2.55, 7.66, 13.63], [-2.55, 10.21, 13.63], [-2.55, 11.49, 14.53], [-2.55, 8.94, 14.53], [-1.28, 8.94, 15.43], [-3.83, 8.94, 15.43], [-3.83, 10.21, 16.34], [-1.28, 10.21, 16.34], [-2.55, 7.65, 17.23], [-2.54, 10.21, 17.24], [-2.53, 11.51, 18.16], [-2.55, 8.93, 18.11], [-1.28, 8.91, 19.07], [-3.83, 8.94, 19.0], [-3.8, 10.22, 19.87], [-1.35, 10.17, 19.99], [-2.62, 9.98, 20.54], [0.36, 4.5, 43.2], [-2.94, 4.08, 43.47], [-3.16, 6.11, 41.6], [-0.37, 6.64, 41.4], [0.42, 4.29, 39.13], [-2.9, 4.06, 39.2], [-3.06, 5.95, 37.14], [-0.35, 6.58, 37.14], [0.34, 4.25, 35.06], [-2.9, 4.03, 35.06], [-3.06, 5.95, 32.98], [-0.35, 6.58, 32.98], [0.34, 4.25, 30.9], [-2.9, 4.03, 30.9], [-3.06, 5.95, 28.82], [-0.35, 6.58, 28.82], [0.38, 4.15, 26.64], [-2.89, 4.12, 26.67], [-3.01, 6.16, 24.53], [-0.24, 6.67, 24.57], [0.01, 4.72, 21.4], [-2.69, 4.08, 22.73], [-6.45, 7.91, 43.2], [3.02, 4.93, 43.47], [2.79, 6.96, 41.6], [0.48, 2.38, 41.4], [-6.39, 7.69, 39.13], [3.06, 4.91, 39.2], [2.9, 6.8, 37.14], [0.5, 2.32, 37.14], [-6.46, 7.65, 35.06], [3.06, 4.88, 35.06], [2.9, 6.8, 32.98], [0.5, 2.32, 32.98], [-6.46, 7.65, 30.9], [3.06, 4.88, 30.9], [2.9, 6.8, 28.82], [0.5, 2.32, 28.82], [-6.47, 7.7, 26.48], [3.1, 4.9, 26.78], [2.98, 6.89, 24.78], [0.59, 2.25, 24.63], [-0.02, 0.58, 21.34], [2.99, 4.72, 22.81], [-0.49, 8.76, 43.2], [-3.79, 8.34, 43.47], [-4.02, 10.36, 41.6], [-1.22, 10.89, 41.4], [-0.44, 8.55, 39.13], [-3.75, 8.31, 39.2], [-3.91, 10.2, 37.14], [-1.2, 10.83, 37.14], [-0.51, 8.5, 35.06], [-3.75, 8.28, 35.06], [-3.91, 10.2, 32.98], [-1.2, 10.83, 32.98], [-0.51, 8.5, 30.9], [-3.75, 8.28, 30.9], [-3.91, 10.2, 28.82], [-1.2, 10.83, 28.82], [-0.53, 8.65, 26.57], [-3.73, 8.3, 26.76], [-3.83, 10.15, 24.65], [-1.1, 10.79, 24.47], [-0.17, 8.52, 22.62], [-3.53, 8.52, 22.46]], "relaxed_positions_A": [[5.1, 5.11, 6.93], [-0.0, 3.84, 7.31], [-0.0, 1.27, 7.31], [-1.28, 3.83, 8.22], [-1.28, 1.28, 8.22], [-1.26, 2.55, 9.13], [1.26, 2.55, 9.12], [-7.66, 7.66, 10.03], [0.0, 2.55, 10.03], [0.0, 3.83, 10.92], [0.0, 1.28, 10.92], [-1.28, 3.83, 11.82], [-1.28, 1.28, 11.82], [-1.28, 2.55, 12.73], [1.28, 2.55, 12.73], [0.0, 0.0, 13.63], [0.0, 2.55, 13.63], [0.0, 3.83, 14.53], [0.0, 1.28, 14.53], [1.28, 1.28, 15.43], [-1.28, 1.28, 15.43], [-1.28, 2.55, 16.34], [1.28, 2.55, 16.34], [-7.65, 7.66, 17.25], [0.0, 2.56, 17.24], [0.0, 3.86, 18.13], [0.02, 1.26, 18.14], [1.31, 1.33, 19.06], [-1.28, 1.32, 19.02], [-1.22, 2.57, 19.89], [1.21, 2.58, 19.89], [0.01, 2.68, 20.73], [2.55, 7.66, 6.93], [-2.55, 6.39, 7.31], [-2.55, 3.82, 7.31], [-3.83, 6.38, 8.22], [-3.83, 3.83, 8.22], [-3.82, 5.11, 9.13], [-1.29, 5.11, 9.12], [-2.55, 2.55, 10.03], [-2.55, 5.11, 10.03], [-2.55, 6.38, 10.92], [-2.55, 3.83, 10.92], [-3.83, 6.38, 11.82], [-3.83, 3.83, 11.82], [-3.83, 5.11, 12.73], [-1.28, 5.11, 12.73], [-2.55, 2.55, 13.63], [-2.55, 5.11, 13.63], [-2.55, 6.38, 14.53], [-2.55, 3.83, 14.53], [-1.28, 3.83, 15.43], [-3.83, 3.83, 15.43], [-3.83, 5.11, 16.34], [-1.28, 5.11, 16.34], [2.55, 7.67, 17.23], [-2.55, 5.1, 17.24], [-2.55, 6.37, 18.12], [-2.56, 3.82, 18.14], [-1.29, 3.8, 19.03], [1.25, 8.93, 19.07], [-3.81, 5.12, 19.92], [-1.35, 5.1, 19.97], [-2.64, 4.96, 20.62], [-0.0, 10.21, 6.93], [-5.11, 8.95, 7.31], [-5.11, 6.38, 7.31], [1.28, 1.28, 8.22], [-6.38, 6.38, 8.22], [-6.37, 7.66, 9.13], [-3.84, 7.66, 9.12], [-5.11, 5.11, 10.03], [-5.11, 7.66, 10.03], [-5.11, 8.94, 10.92], [-5.11, 6.38, 10.92], [1.28, 1.28, 11.82], [-6.38, 6.38, 11.82], [-6.38, 7.66, 12.73], [-3.83, 7.66, 12.73], [-5.11, 5.11, 13.63], [-5.11, 7.66, 13.63], [-5.11, 8.94, 14.53], [-5.11, 6.38, 14.53], [-3.83, 6.38, 15.43], [-6.38, 6.38, 15.43], [-6.38, 7.66, 16.34], [-3.83, 7.66, 16.34], [-0.01, 10.21, 17.25], [-5.12, 7.65, 17.25], [-5.11, 8.94, 18.13], [-5.13, 6.36, 18.17], [-3.82, 6.36, 19.03], [-1.27, 11.43, 19.14], [-6.26, 7.65, 20.14], [-3.83, 7.65, 19.83], [-4.91, 7.77, 20.66], [2.55, 2.55, 6.93], [2.55, 6.39, 7.31], [2.55, 3.82, 7.31], [1.28, 6.38, 8.22], [1.28, 3.83, 8.22], [1.29, 5.11, 9.13], [3.82, 5.11, 9.12], [-5.11, 10.21, 10.03], [2.55, 5.11, 10.03], [2.55, 6.38, 10.92], [2.55, 3.83, 10.92], [1.28, 6.38, 11.82], [1.28, 3.83, 11.82], [1.28, 5.11, 12.73], [3.83, 5.11, 12.73], [2.55, 2.55, 13.63], [2.55, 5.11, 13.63], [2.55, 6.38, 14.53], [2.55, 3.83, 14.53], [3.83, 3.83, 15.43], [1.28, 3.83, 15.43], [1.28, 5.11, 16.34], [3.83, 5.11, 16.34], [2.55, 2.56, 17.23], [2.55, 5.12, 17.23], [2.55, 6.4, 18.14], [2.57, 3.84, 18.14], [-3.81, 11.47, 19.04], [1.3, 3.82, 19.03], [1.35, 5.11, 19.96], [3.82, 5.16, 19.94], [2.59, 5.08, 20.66], [-0.0, 5.11, 6.93], [-0.0, 8.95, 7.31], [-0.0, 6.38, 7.31], [-1.28, 8.94, 8.22], [-1.28, 6.38, 8.22], [-1.26, 7.66, 9.13], [1.26, 7.66, 9.12], [0.0, 5.11, 10.03], [0.0, 7.66, 10.03], [0.0, 8.94, 10.92], [0.0, 6.38, 10.92], [-1.28, 8.94, 11.82], [-1.28, 6.38, 11.82], [-1.28, 7.66, 12.73], [1.28, 7.66, 12.73], [0.0, 5.11, 13.63], [0.0, 7.66, 13.63], [0.0, 8.94, 14.53], [0.0, 6.38, 14.53], [1.28, 6.38, 15.43], [-1.28, 6.38, 15.43], [-1.28, 7.66, 16.34], [1.28, 7.66, 16.34], [-0.0, 5.11, 17.23], [-0.0, 7.66, 17.25], [-0.01, 8.95, 18.15], [-0.0, 6.37, 18.14], [1.28, 6.42, 19.05], [-1.3, 6.39, 19.06], [-1.22, 7.63, 19.92], [1.2, 7.66, 19.94], [-0.03, 7.59, 20.7], [-2.56, 7.66, 6.93], [-2.55, 11.5, 7.31], [-2.55, 8.93, 7.31], [3.83, 3.83, 8.22], [-3.83, 8.94, 8.22], [-3.82, 10.21, 9.13], [-1.29, 10.21, 9.12], [-2.55, 7.66, 10.03], [-2.55, 10.21, 10.03], [-2.55, 11.49, 10.92], [-2.55, 8.94, 10.92], [3.83, 3.83, 11.82], [-3.83, 8.94, 11.82], [-3.83, 10.21, 12.73], [-1.28, 10.21, 12.73], [-2.55, 7.66, 13.63], [-2.55, 10.21, 13.63], [-2.55, 11.49, 14.53], [-2.55, 8.94, 14.53], [-1.28, 8.94, 15.43], [-3.83, 8.94, 15.43], [-3.83, 10.21, 16.34], [-1.28, 10.21, 16.34], [-2.55, 7.65, 17.24], [-2.54, 10.21, 17.24], [-2.53, 11.51, 18.17], [-2.55, 8.93, 18.12], [-1.28, 8.91, 19.08], [-3.83, 8.94, 19.01], [-3.83, 10.22, 19.91], [-1.39, 10.17, 20.02], [-2.65, 9.99, 20.6], [0.48, 4.42, 43.21], [-2.82, 3.99, 43.48], [-3.04, 6.02, 41.6], [-0.24, 6.55, 41.41], [0.54, 4.2, 39.14], [-2.78, 3.97, 39.21], [-2.94, 5.86, 37.15], [-0.22, 6.49, 37.15], [0.47, 4.16, 35.07], [-2.78, 3.94, 35.07], [-2.94, 5.86, 32.99], [-0.22, 6.49, 32.99], [0.47, 4.16, 30.91], [-2.78, 3.94, 30.91], [-2.94, 5.86, 28.82], [-0.22, 6.49, 28.83], [0.5, 4.05, 26.71], [-2.76, 4.03, 26.7], [-2.94, 5.97, 24.61], [-0.17, 6.57, 24.71], [0.01, 4.91, 21.38], [-2.61, 3.96, 22.74], [-6.33, 7.82, 43.21], [3.14, 4.84, 43.48], [2.92, 6.87, 41.6], [0.61, 2.3, 41.41], [-6.27, 7.61, 39.14], [3.18, 4.82, 39.21], [3.02, 6.71, 37.15], [0.63, 2.24, 37.15], [-6.34, 7.56, 35.07], [3.18, 4.79, 35.07], [3.02, 6.71, 32.99], [0.63, 2.24, 32.99], [-6.34, 7.56, 30.91], [3.18, 4.79, 30.91], [3.02, 6.71, 28.82], [0.63, 2.24, 28.83], [-6.32, 7.54, 26.53], [3.22, 4.79, 26.81], [3.12, 6.77, 24.85], [0.71, 2.17, 24.72], [-0.03, 0.57, 21.38], [3.02, 4.65, 22.82], [-0.37, 8.67, 43.21], [-3.67, 8.25, 43.48], [-3.89, 10.28, 41.6], [-1.09, 10.81, 41.41], [-0.31, 8.46, 39.14], [-3.63, 8.23, 39.21], [-3.79, 10.12, 37.15], [-1.07, 10.75, 37.15], [-0.38, 8.41, 35.07], [-3.63, 8.19, 35.07], [-3.79, 10.12, 32.99], [-1.07, 10.75, 32.99], [-0.38, 8.41, 30.91], [-3.63, 8.19, 30.91], [-3.79, 10.12, 28.82], [-1.07, 10.75, 28.83], [-0.41, 8.51, 26.7], [-3.62, 8.16, 26.77], [-3.74, 10.03, 24.71], [-1.02, 10.66, 24.42], [-0.09, 8.36, 22.75], [-3.49, 8.46, 22.48]], "largest_force_eV_per_A": 0.187}, "notes_on_the_results": {"warnings": ["BN's bare levels, and so the dipole, are those of its partly filled plane, and may be far from a real surface's. So may the line-up, where the crystals hardly bond.", "The joined cell has next to no gap in r²SCAN, so the offsets depend on how the states there are filled.", "The joined cell has rearranged, moving an atom of Ge in GeTe by 1.9 Å, and another search could end elsewhere.", "The crystals have begun to react or mix, and the values include that. These atoms have lost at least half of their shortest bonds to their own crystal, and are bonded to the other: 1 Ge of GeTe (from Te to N).", "The comparison with measurements ranked the pairs of endings by their works of separation less the learned potential's costs of cutting their faces, and wasn't repeated with this ranking.", "The comparison with measurements had no search of the whole zone, and took every spin–orbit shift from r²SCAN, so it doesn't test how the edges of GeTe are found here."], "why_null": "Values of bare_ionisation_energy_eV, bare_electron_affinity_eV, valence_offset_eV, conduction_offset_eV, work_of_separation_J_per_m2, interface_dipole_eV, alignment and other_endings that aren't known to be sound are left out."}, "run_times": ["structure search with the learned potential PET-MAD and D3 (258 atoms): 1,098 s on 16 vCPUs (AMD EPYC).", "r²SCAN+rVV10 potentials and edges of a bulk crystal in our DFT code, 2 runs (2 atoms): 5 to 11 s each on 16 vCPUs (AMD EPYC).", "HSE06 band edges of a bulk crystal in our DFT code, 2 runs (2 atoms): 6 to 11 s each on 16 vCPUs (AMD EPYC).", "r²SCAN+rVV10 relaxation of a slab in our DFT code, 6 runs (66 to 258 atoms): 57 to 2,035 s each on 16 vCPUs (AMD EPYC, Intel Xeon).", "r²SCAN+rVV10 single point of a slab in our DFT code, 5 runs (66 to 258 atoms): 59 to 508 s each on 16 vCPUs (AMD EPYC, Intel Xeon).", "r²SCAN+rVV10 single points of two or three slabs that differ in their far faces, for the ranking, in our DFT code (32 to 36 atoms): 27 s on 16 vCPUs (Intel Xeon).", "HSE06 band edges of BN, at listed points and over the zone, in our DFT code (2 atoms): 7 s on 16 vCPUs (AMD EPYC).", "HSE06 band edges of GeTe, at listed points and over the zone, in our DFT code (2 atoms): 11 s on 16 vCPUs (AMD EPYC).", "HSE06 band edges of GeTe over the zone, without and with spin–orbit coupling, each started from r²SCAN, in our DFT code (2 atoms): 110 s on 16 vCPUs (Intel Xeon)."]}